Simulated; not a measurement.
{"series": "Pairs of an interstitial H with a defect on a site of C in diamond, at the charge +1", "what_changes": "the partner", "about": "These values are gathered from the members' own records, and the series may have further members that aren't given here. A pair of members is compared in the methods that have both. The methods disagree on it if two put it in opposite orders, each by more than any stated margin, and it's otherwise too close to tell if one is within that margin. Signs are counted likewise. A percentage is null where the mean size is within the margin. Agreement between methods doesn't show that they're right.", "quantities": [{"quantity": "the relaxation volume with the Fermi level tied to the conduction band's edge, in Å³", "methods_and_checks": ["Plane-wave PAW DFT, from supercells' stresses, with each method on its own lattice. Against measurements, and as a share of their mean size, HSE06 missed the volumes of 12 dopants in Si, Ge, GaAs and diamond by 20% on average, the pressure shifts of 16 levels in Si, Ge, GaAs and InP by 19%, and the traceless dipoles of 6 defects in Si and diamond by 26%, with every clear sign right. Most of those levels' shifts are largely the band's own. No other host was checked, and so no oxide or nitride."], "members": [{"member": "As on a site of C", "note": "In the search this pair lay above its separated parts at every Fermi level, so it isn't bound, and would last only while they can't move.", "HSE06": 16.6, "DD-r²SCAN": 16.7, "r²SCAN": 17.0}, {"member": "Ge on a site of C", "HSE06": 15.6, "DD-r²SCAN": 15.8, "r²SCAN": 16.3}, {"member": "Mg on a site of C", "HSE06": 13.8, "DD-r²SCAN": 13.9, "r²SCAN": 14.1}, {"member": "N on a site of C", "HSE06": 5.3, "DD-r²SCAN": 5.4, "r²SCAN": 5.5}, {"member": "S on a site of C", "HSE06": 10.7, "DD-r²SCAN": 10.8, "r²SCAN": 11.0}, {"member": "Si on a site of C", "HSE06": 13.6, "DD-r²SCAN": 13.8, "r²SCAN": 14.2}, {"member": "Sn on a site of C", "HSE06": 19.5, "DD-r²SCAN": 19.7, "r²SCAN": 20.2}, {"member": "a vacancy of C", "HSE06": 3.1, "r²SCAN": 3.2, "HSEsol": 2.9}], "agreement": {"margin": 0.7, "all methods": {"on_each_member's_sign": {"agree": 8, "disagree": 0}, "on_each_pair's_order": {"agree": 26, "disagree": 0, "too_close_to_tell": 2}}, "r²SCAN against HSE06": {"on_each_member's_sign": {"agree": 8, "disagree": 0}, "on_each_pair's_order": {"agree": 26, "disagree": 0, "too_close_to_tell": 2}, "mean_difference": 0.412, "mean_absolute_difference_as_percent_of_the_mean_size": 3.4, "mean_absolute_difference_in_changes_between_members_as_percent_of_their_mean_size": 4.1}, "DD-r²SCAN against HSE06": {"on_each_member's_sign": {"agree": 7, "disagree": 0}, "on_each_pair's_order": {"agree": 20, "disagree": 0, "too_close_to_tell": 1}, "mean_difference": 0.143, "mean_absolute_difference_as_percent_of_the_mean_size": 1.1, "mean_absolute_difference_in_changes_between_members_as_percent_of_their_mean_size": 1.1}}}]}